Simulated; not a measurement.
{"formula": "Cs2Zn3I8", "space_group": "Cm", "property": "Bader charges", "method": {"name": "r²SCAN+rVV10, with Bader's analysis of the density", "program": "our DFT code", "known_error": "In our tests on over 100 crystals, our DFT code's and VASP's mean charges of an element differed by 0.01 e in the median, and by about 0.3 e at most, in perchlorates, where our DFT code's match a calculation with all the electrons."}, "notes": ["Sites are numbered by element in the order of the structure's list, and are given only where an element's atoms differ by 0.05 e or more.", "A Bader charge is not an oxidation state: in a salt it's usually smaller, and in an alloy it also counts how the atoms share the space.", "Our own script averages the atoms' charges, and gives any maximum of the density on a bond between two like atoms of a non-metal or metalloid to those atoms.", "The values leave out spin–orbit coupling.", "The remaining notes are on the crystal's structure and ground state.", "The gap of a halide in r²SCAN+rVV10 is typically 25 to 35% too narrow, by our tests.", "With spin–orbit coupling a gap in r²SCAN+rVV10 is usually too narrow, so it needn't be nearer the real one than the gap without."], "caution": "The crystal's structure or ground state is in some doubt; see the notes after the results.", "values": {"mean_charges_e": {"Cs": 0.84, "Zn": 0.8, "I": -0.51}, "charges_of_unlike_sites_e": {"I1": -0.56, "I2": -0.56, "I3": -0.46, "I4": -0.47, "I5": -0.54}, "mean_basin_volumes_Å3": {"Cs": 41.0, "Zn": 15.6, "I": 49.6}}, "structure": {"cell": {"a": 7.186, "b": 21.189, "c": 7.391, "beta": 109.19}, "sites": [["Cs", "4b", 0, 0.1206, 0], ["Zn", "2a", 0.3167, 0, 0.5974], ["Zn", "4b", 0.3887, 0.1963, 0.6489], ["I", "2a", 0.3912, 0, 0.9593], ["I", "2a", 0.9565, 0, 0.3818], ["I", "4b", 0.503, 0.0979, 0.4966], ["I", "4b", 0.4991, 0.3002, 0.5057], ["I", "4b", 0.5106, 0.1965, 1.0119]], "relaxed_in": "r²SCAN+rVV10", "starting_structure": "a guess, made by putting other elements into another crystal's structure, and relaxing or resizing it with learned potentials"}, "ground_state": {"method": "r²SCAN+rVV10", "program": "our DFT code", "energy_above_hull_meV_per_atom": 3, "magnetic_order": "none"}, "notes_on_the_results": {"notes": ["The remaining notes are on the crystal's structure and ground state.", "The crystal's relaxation moved far from the starting structure."]}, "run_times": {"this_property": ["Our DFT code, r²SCAN+rVV10 single point with Bader charges (13 atoms, 80 k-points): 47 s on 16 vCPUs (Intel Xeon)."]}}